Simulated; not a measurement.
{"property": "nucleation of a metal on a surface: a small cluster", "metal": "Nb", "atoms": 3, "substrate": "Si(111), with one H on each top Si atom", "series": ["Nb clusters on Si(111), with one H on each top Si atom, by the number of atoms", "Clusters of 3 atoms on Si(111), with one H on each top Si atom, by the metal", "Clusters of 3 Nb atoms, by the substrate"], "slab": "The slab was cut from the bulk crystal, with 3 bilayers and an H-capped back. The lowest bilayer and its H are held. Its cell has 72 atoms.", "method": "Plane-wave PAW DFT, with a dipole correction, a 2×2 k-mesh and 0.03 eV of Gaussian smearing, from which the energies are extrapolated to none. r²SCAN+rVV10 (cutoff 510 eV) chose the structures. PBEsol (510 eV) and rev-vdW-DF2 (510 eV) relaxed those again wherever they give a value, with no wider search. All are on r²SCAN+rVV10's lattice. In the DFT code each final energy had a search for lower electronic states with collinear spins, which doesn't try every magnetic order. There is no spin–orbit, zero-point or thermal term, and no vibrations were calculated. The free atom is in each method's lowest state, which needn't be the real atom's.", "search": "The learned potentials PET-MAD-S v1.6.0 and PET-OMat-S v1.0.0 (with D3) and a third one relaxed 594 random, grown and altered starts, some of them as deep as the lone adatom, and any that split or came within 4.3 Å of its periodic image was dropped. r²SCAN+rVV10 at 450 eV on a 1×1 k-mesh shifted off Γ began to relax 15 of their low structures, and went on with 2, of which 1 had the full settings. A potential also chose some of the relaxations' steps, but every structure here ends on DFT's own forces (at most 0.06 eV/Å, or 0.08 in the other relaxed methods). The lone adatom was relaxed from a structure that another search had found.", "definitions": "On the learned potentials most of this metal's clusters break bonds of this surface, so flat and heaped ones aren't compared. The energies are of the lowest structure that was met by relaxing clusters onto the surface, and include any reaction, so the binding against free atoms is only a lower bound. A positive binding is a gain.", "known_errors": "This method missed our own marks against measurements. In r²SCAN+rVV10, dimers' binding on metals had a median error of 47% (0.09 eV; always guessing the measured median gives 34%), too strong in 6 of 14, with the right sign in 10 of 11 changes over 0.1 eV. Lone atoms' binding, nearly all on metals, had a median error of 26% (0.53 eV; always guessing the measured median gives 15%), too strong in 21 of 26, with the right sign in 48 of 62 changes over 0.1 eV. Whether the flat cluster of six is the lower gave the observed wetting in 50 of 59 pairs, and wrongly said 'wets' in 9 and 'does not wet' in 0, while guessing that metals alone are wetted gets 50. No nitride, silica or passivated face was among these. A search of twice the effort from another seed, on 5 random pairs of this sort, ended over 0.1 eV lower for 3 of 10 structures and as much higher for 1 (by at most 0.6 eV, or 4% of that one's binding against free atoms).", "doubts": ["Some of these results are doubtful; see the notes after them."], "energies_eV": {"binding per atom, against lone adatoms": {"r²SCAN+rVV10": 1.03, "PBEsol": 0.64, "rev-vdW-DF2": 1.13}, "energy per atom over the bulk metal": {"r²SCAN+rVV10": 1.6, "PBEsol": 1.46, "rev-vdW-DF2": 1.6}, "binding per atom, against free atoms": {"r²SCAN+rVV10": 5.16, "PBEsol": 6.24, "rev-vdW-DF2": 5.75}}, "agreement_on_the_sign": {"binding per atom, against lone adatoms": "all 3 methods agree"}, "structures_in_r²SCAN+rVV10": {"surface_cell_ang": [[11.53, 0.0], [-5.77, 9.99]], "lowest": {"shape": "planar", "distances_between_neighbours_ang": [2.46, 2.46, 2.46], "each_atom's_nearest_in_the_slab_ang": ["H 1.97, H 1.97, Si 2.67, Si 2.67, Si 2.76", "H 1.97, H 1.97, Si 2.67, Si 2.67, Si 2.75", "H 1.97, H 1.97, Si 2.67, Si 2.67, Si 2.76"], "heights_over_the_clean_slab's_highest_atom_but_H_ang": [1.82, 1.82, 1.82], "slab_bonds_parted": {"H–Si": 3}, "largest_move_of_a_slab_atom_but_H_ang": 0.07, "bader_charge_e": 2.89, "atoms'_Hirshfeld_moments_muB": [0.0, 0.0, 0.0], "moment_of_the_cell_muB": 0.5, "work_function_eV": 3.91, "binding_within_the_cluster_lifted_off_and_frozen_eV": 6.88, "binding_of_that_frozen_cluster_to_the_slab_eV": 8.59, "distance_to_its_periodic_image_ang": 9.1, "atoms_from_its_middle_ang": ["Nb 0.00 1.42 0.00", "Nb 1.23 -0.71 0.00", "Nb -1.23 -0.71 0.00"], "nearest_slab_atoms_ang": ["H 0.00 -1.61 1.25", "H 1.40 0.81 1.25", "H -1.40 0.81 1.25", "Si 0.00 -2.24 -1.81", "Si 1.94 1.12 -1.81", "Si -1.94 1.12 -1.81", "Si 1.90 -1.10 -2.64", "Si 0.00 2.20 -2.64", "Si -1.90 -1.10 -2.64", "H 3.72 -2.15 -0.31", "H 0.00 4.29 -0.31", "H -3.72 -2.15 -0.31"]}}, "lone_adatom": {"binding_against_the_free_atom_eV": {"r²SCAN+rVV10": 4.12, "PBEsol": 5.6, "rev-vdW-DF2": 4.62}, "in_r²SCAN+rVV10": {"each_atom's_nearest_in_the_slab_ang": ["Si 2.44, Si 2.45, Si 2.45, Si 2.45, Si 2.72, Si 2.74"], "heights_over_the_clean_slab's_highest_atom_but_H_ang": [-4.58], "largest_move_of_a_slab_atom_but_H_ang": 0.13, "bader_charge_e": 0.65, "atoms'_Hirshfeld_moments_muB": [0.2], "moment_of_the_cell_muB": 0.5, "work_function_eV": 4.19}}, "free_atom's_unpaired_electrons": {"r²SCAN+rVV10": 5.0, "PBEsol": 5.0, "rev-vdW-DF2": 5.0, "HSE06+D3(BJ)": 5.0}, "bulk_metal_cohesive_energy_eV": {"r²SCAN+rVV10": 6.76, "PBEsol": 7.7, "rev-vdW-DF2": 7.34}, "clean_slab_in_r²SCAN+rVV10": {"band_edges_from_the_vacuum_on_a_3x3_mesh_through_Gamma_eV": [-4.92, -3.63]}, "other_runs": "Those of the lone adatom, the clean slab and the other references are in this pair's record of two atoms, and each smaller cluster's in its own.", "notes_on_the_results": {"doubts": ["The lone adatom lies 4.6 Å below the slab's highest atom but H, and so in the surface or a hollow of it.", "An atom of the lowest cluster of 2 lies 4.5 Å below the slab's highest atom but H, and so in the surface or a hollow of it.", "In r²SCAN+rVV10 the lone adatom has sunk into the surface, while 3 of the 3 atoms of the cluster that the energies use lie over 1.5 Å higher. So its bindings against lone adatoms include the cost of bringing those up, and don't say how atoms bind when they meet on top of the surface.", "The lowest cluster of 2 lies at another depth than this size's, by over 1.5 Å. So a binding that counts from such a one includes a change of place, and can be large and of either sign.", "On the learned potentials, bonds of the slab parted under 100% of the clusters of four that were let down on it. Such structures are many, so a lower one may well have been missed, for the lone adatom too.", "The program questioned the state or energy of the lone adatom in HSE06+D3(BJ) (gap_may_close), the free atom in PBEsol (fractionally_occupied_shell) and the free atom in rev-vdW-DF2 (fractionally_occupied_shell)."]}, "run_times": ["relaxations with a learned potential, and not DFT, 2 runs (75 atoms): 4 to 11 s each on one shared H100.", "search for a cluster's structures on the learned potential PET-MAD-S v1.6.0 (75 atoms): 1,029 s on 8 vCPUs (AMD EPYC).", "search for a cluster's structures on the learned potential PET-OMat-S v1.0.0 (75 atoms): 932 s on 8 vCPUs (AMD EPYC).", "r²SCAN+rVV10 points of a first look at a cluster, in the DFT code, 6 runs (75 atoms): 100 to 266 s each on 8 vCPUs (AMD EPYC, AMD EPYC 9755, Intel Xeon).", "r²SCAN+rVV10 points of a first look at a cluster (first steps chosen on PET-MAD-S v1.6.0, corrected to them), in the DFT code (75 atoms): 99 s on 8 vCPUs (AMD EPYC).", "r²SCAN+rVV10 points of a first look at a cluster (first steps chosen on PET-OMat-S v1.0.0, corrected to them), in the DFT code (75 atoms): 100 s on 8 vCPUs (AMD EPYC).", "r²SCAN+rVV10 points that relax a cluster (first steps chosen on PET-MAD-S v1.6.0, corrected to them), in the DFT code (75 atoms): 153 s on 8 vCPUs (Intel Xeon).", "r²SCAN+rVV10 points that relax a cluster, in the DFT code (75 atoms): 492 s on 8 vCPUs (Intel Xeon).", "r²SCAN+rVV10 points that relax a cluster, with the search for lower states (first steps chosen on PET-MAD-S v1.6.0, corrected to them), in the DFT code (75 atoms): 782 s on 16 vCPUs (Intel Xeon).", "search for a cluster's structures at the lone adatom's depth, on the learned potential PET-MAD-S v1.6.0, 2 runs (75 atoms): 76 to 107 s each on 16 vCPUs (AMD EPYC, Intel Xeon).", "search for a cluster's structures at the lone adatom's depth, on the learned potential PET-OMat-S v1.0.0, 2 runs (75 atoms): 93 to 94 s each on 16 vCPUs (AMD EPYC).", "r²SCAN+rVV10 points of a first look at a cluster (first steps chosen on PET-MAD-S v1.6.0, corrected to them), in the DFT code, 4 runs (75 atoms): 25 to 35 s each on one H100.", "r²SCAN+rVV10 points of a first look at a cluster (first steps chosen on PET-OMat-S v1.0.0, corrected to them), in the DFT code, 3 runs (75 atoms): 21 to 49 s each on one H100.", "PBEsol points that relax a cluster, with the search for lower states (first steps chosen on PET-MAD-S v1.6.0, corrected to them), in the DFT code (75 atoms): 236 s on 16 vCPUs (AMD EPYC 9755).", "rev-vdW-DF2 points that relax a cluster, with the search for lower states (first steps chosen on PET-MAD-S v1.6.0, corrected to them), in the DFT code (75 atoms): 170 s on 16 vCPUs (Intel Xeon 6975P-C).", "r²SCAN+rVV10 single points of a cluster lifted off its slab, with the search for lower states, in the DFT code (3 atoms): 273 s on 8 vCPUs (AMD EPYC 9755)."]}